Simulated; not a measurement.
{"series": "Local modes of Ca_Ga–P_N in wurtzite GaN, by charge", "what_changes": "the charge", "about": "These values are gathered from the members' own records, and the series may have further members that aren't given here. A pair of members is compared in the methods that have both. The methods disagree on it if two put it in opposite orders, each by more than any stated margin, and it's otherwise too close to tell if one is within that margin. Signs are counted likewise. A percentage is null where the mean size is within the margin. Agreement between methods doesn't show that they're right.", "quantities": [{"quantity": "the harmonic wavenumber of the highest local vibrational mode of the defect's light atoms and their neighbours, in cm⁻¹", "methods_and_checks": ["Plane-wave PAW DFT in VASP, by finite displacements, in cells of 64 to 224 sites. Each method relaxes the defect itself, on one fixed lattice. A mode counts as local only outside the host's phonon bands, so a defect with none may still vibrate faster than one whose mode lies in a gap between them. Another method's value is for the mode that is highest in r²SCAN, though it may not be that method's own highest. It's r²SCAN's value times their ratio, which may be from a smaller cell or fewer k-points. A small v is a vacancy. For modes of heavier atoms, r²SCAN passed a check against 45 measured lines in semiconductors, with none in an oxide. It found no mode for one. Its harmonic values of the rest were 2.0% off on average and 9% at worst, and its changes between defects in one host were 8% off, with the right sign in 269 of the 270 that were over 3%. HSE06 was about 2% off, and PBEsol and RPBE 3 to 4% too low."], "members": [{"member": "0", "note": "In r²SCAN it lies in the gap between the host's phonon bands, from 342 to 538 cm⁻¹. The light atom with the largest share is P (73%), which is nearest to Ga at 2.21 Å and Ga at 2.21 Å.", "r²SCAN": 463.0, "HSE06": 460.0, "PBEsol": 448.0, "RPBE": 456.0}, {"member": "+1", "note": "In r²SCAN it lies in the gap between the host's phonon bands, from 342 to 538 cm⁻¹. The light atom with the largest share is P (50%), which is nearest to N at 1.82 Å and Ga at 2.15 Å.", "r²SCAN": 501.0, "HSE06": 498.0, "PBEsol": 481.0, "RPBE": 486.0}], "agreement": {"margin": 10.0, "all methods": {"on_each_member's_sign": {"agree": 2, "disagree": 0}, "on_each_pair's_order": {"agree": 1, "disagree": 0}}, "HSE06 against r²SCAN": {"on_each_member's_sign": {"agree": 2, "disagree": 0}, "on_each_pair's_order": {"agree": 1, "disagree": 0}, "mean_difference": -3.0, "mean_absolute_difference_as_percent_of_the_mean_size": 0.6, "mean_absolute_difference_in_changes_between_members_as_percent_of_their_mean_size": 0.0}, "PBEsol against r²SCAN": {"on_each_member's_sign": {"agree": 2, "disagree": 0}, "on_each_pair's_order": {"agree": 1, "disagree": 0}, "mean_difference": -17.5, "mean_absolute_difference_as_percent_of_the_mean_size": 3.6, "mean_absolute_difference_in_changes_between_members_as_percent_of_their_mean_size": 13.2}, "RPBE against r²SCAN": {"on_each_member's_sign": {"agree": 2, "disagree": 0}, "on_each_pair's_order": {"agree": 1, "disagree": 0}, "mean_difference": -11.0, "mean_absolute_difference_as_percent_of_the_mean_size": 2.3, "mean_absolute_difference_in_changes_between_members_as_percent_of_their_mean_size": 21.1}}}]}